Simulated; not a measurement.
{"formula": "BaNb2O4", "space_group": "Pbcm", "property": "effective masses", "method": {"name": "r²SCAN without spin–orbit coupling or phonons, as the bare bands' conductivity masses, averaged over each edge's carriers at 300 K", "program": "The DFT code and BoltzTraP2 26.3.1", "known_error": "In our tests against HSE06 with spin–orbit coupling, r²SCAN's mean masses were 8% off for the electrons of 12 semiconductors and 13% off for the holes of nine, which were mostly too light."}, "notes": ["A carrier's mass is the harmonic mean over directions.", "The distance to the next band is the least at one k-point, among the states within 0.1 eV of the edge.", "Coordinates of k are in the reciprocal axes of the conventional cell."], "values": {"electron_mass_mₑ": 1.5, "electron_masses_by_direction_mₑ": {"along a": 1.1, "along c": 1.5, "along b": 2.4}, "electron_density_of_states_mass_mₑ": 4.5, "effective_density_of_conduction_states_at_300_K_per_cm3": 2.4e+20, "conduction_bottom_at": "near k = (0.17, 0, 0.14)", "distance_to_the_next_conduction_band_eV": 0.0, "hole_mass_mₑ": 0.61, "hole_masses_by_direction_mₑ": {"along a": 0.57, "along b": 0.63, "along c": 0.63}, "hole_density_of_states_mass_mₑ": 0.58, "effective_density_of_valence_states_at_300_K_per_cm3": 1.1e+19, "valence_top_at": "Γ", "distance_to_the_next_valence_band_eV": 0.37}, "structure": {"cell": {"a": 5.12, "b": 13.248, "c": 5.907}, "sites": [["Ba", "4d", 0.2085, 0.0038, 0.25], ["Nb", "4c", 0.3481, 0.25, 0], ["Nb", "4d", 0.1533, 0.748, 0.25], ["O", "4d", 0.4815, 0.6519, 0.25], ["O", "4d", 0.4882, 0.8451, 0.25], ["O", "8e", 0.0127, 0.1513, 0.5045]], "relaxed_in": "r²SCAN", "starting_structure": "a guess, made by putting other elements into another crystal's structure, and relaxing or resizing it with learned potentials"}, "ground_state": {"method": "r²SCAN", "program": "dft", "energy_above_hull_meV_per_atom": 44, "magnetic_order": "none"}, "notes_on_the_results": {"notes": ["The remaining notes are on the crystal's structure and ground state.", "At its size, the gap in r²SCAN is typically 20 to 40% too narrow, by our tests, and can be under half the real one."]}, "run_times": {"this_property": ["r²SCAN single point with band energies, 6 runs (28 atoms, 60 k-points): from 12 s (bands at 36 k-points) to 39 s (bands at 320 k-points) on 16 vCPUs (AMD EPYC), summing to 2.8 min.", "r²SCAN single point with band energies (28 atoms, 60 k-points, bands at 1 k-point): 23 s on 4 vCPUs (AMD EPYC).", "BoltzTraP2, band interpolation and Boltzmann transport (28 atoms, 6 bands, 526 irreducible k-points): 14 s on 4 vCPUs (AMD EPYC).", "Together these used 46 vCPU-minutes."]}}